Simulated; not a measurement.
{"subject": "Diffusion of As along the Σ5 (310)[001] symmetric tilt boundary of Cu (fcc)", "series": ["Solutes and the host's own atoms diffusing along the Σ5 (310)[001] symmetric tilt boundary of Cu (fcc), in which the moving element changes", "Diffusion of As along grain boundaries of Cu (fcc), in which the boundary changes", "Diffusion of As along the Σ5 (310)[001] symmetric tilt boundary of metals, in which the host changes"], "method": "Plane-wave PAW r²SCAN, at a cutoff of 450 eV, with no spin–orbit coupling, zero-point energy, tunnelling or entropy. The periodic cell has 160 sites and one defect, 9.1 Å from its images. Its size is fixed, as are the atoms at its second boundary, 11.6 Å away. The perfect crystal's cell has 108 sites, and meshes that are about as dense. A learned potential proposed the defect's forms and the hops between them, some of several atoms at once, within about 4.5 Å of the boundary. An optimiser of ours then relaxed on r²SCAN's forces the forms that might be lowest, and the forms and saddles of the lowest routes, aiming at 0.03 eV/Å, on 4 k-points and with a Gaussian smearing of 0.25 eV. Those runs had no spin. It passed by those of the host's hops that the potential, corrected by the case's DFT results, put about 0.3 eV or more under their route's top. Each relaxed hop was traced from end to end, in steps that move no atom by more than about 1 Å, so a short one may have no points but its ends and its top. No frequencies were calculated. Each energy is a single point on 32 k-points, with a search for lower electronic states, extrapolated from a smearing of 0.15 eV. There the program solves a few k-points and interpolates to the rest, and the search's trials take a coarser mesh. The other methods are such single points on r²SCAN's deciding structures, on 32 k-points, scaled to their own volume of Cu: PBEsol (360 eV, lengths × 0.9964) and RPBE (360 eV, lengths × 1.0269). Lengths, charges and moments are r²SCAN's. A route is a chain of hops that carries As on without end, at least partly along the named direction, and its migration barrier is its highest point over that defect's lowest form. A guest and its vacancy or extra atom travel together, within about half the cell's width, so routes on which they part are left out. Each activation energy counts from the lowest state in its own cell, so where the boundary binds the mover it can have a higher one than the crystal and still carry more. An activation energy adds the cost of forming that defect from the lowest state of As in the same cell, with the host's atoms taken from or given to the perfect crystal.", "known_errors": "In random cases without a gap, a second search, twice as hard and on another potential, changed the easiest direction's value by 0.03 eV on average (2% of the mean value), and by over 0.1 eV in 4 of 32, and the other direction's by 0.02 eV on average (1% of the mean value), and by over 0.1 eV in 3 of 32. In tests, mostly of metals' grain boundaries, a new search in a cell of about twice the area changed the easiest direction's value by 0.15 eV on average (8% of the mean value), and by over 0.1 eV in 7 of 12, and the other direction's by 0.13 eV on average (6% of the mean value), and by over 0.1 eV in 3 of 11. One ordered boundary or interface at 0 K isn't a real one, which is more disordered and has many routes.", "lab_check": "This sort missed its lab check, of activation energies in metals. Differences between guests in one metal were off by 0.41 eV, or 148% of their measured size. Differences between metals' self-diffusion were off by 0.50 eV, or 54% of their measured size. Most guests' measurements are of the triple product, which includes segregation, and were compared with the route's top over the guest in the perfect crystal. The median of three of our higher-energy boundaries stood for a polycrystal. Each was taken in its easiest direction, though a real polycrystal needs the harder ones too.", "clean_boundary": {"method": "r²SCAN", "crystal": "fcc", "sigma": 5, "disorientation_deg": 36.87, "energy_J_m2": 0.972, "excess_volume_A": 0.33, "work_of_separation_J_m2": 2.82, "roomiest_hole_radius_A": 2.03, "roomiest_hole_radius_in_the_bulk_A": 1.79, "repeat_in_coincidence_cells": 1, "found_by": "A search of 1,189 trials on interatomic potentials, ranked by the learned PET-MAD, varied the grains' slide, the boundary's number of atoms and its repeat, at the crystal's composition. r²SCAN relaxed the lowest candidates, and this is the lowest of those that ended soundly, or the simplest that ties with it."}, "in_the_perfect_crystal": [{"defect": "As on a site", "searched": {"PET-MAD": {"starts": 5, "forms": 1}, "r²SCAN": {"forms": 1}}, "forms": [{"form": "A", "As": {"neighbours_A": {"Cu": [2.56, 2.57, 2.57, 2.57, 2.57, 2.57, 2.57, 2.57, 2.57, 2.57, 2.57, 2.57]}, "next_atom_beyond_those_A": 3.6, "Voronoi_volume_A3": 12.0, "from_the_nearest_Cu_site_A": 0.0, "Bader_charge_e": -0.37}, "over_the_lowest_form_eV": {"r²SCAN": 0.0}}], "lowest_form_over_the_lowest_state_of_As_here_eV": {"r²SCAN": 0.0, "PBEsol": 0.0, "RPBE": 0.0}}, {"defect": "As in place of Cu, with one Cu vacancy", "searched": {"PET-MAD": {"starts": 20, "forms": 5, "paths": 10}, "r²SCAN": {"forms": 1, "paths": 2, "further_tops_looked_at": 1}}, "forms": [{"form": "A", "As": {"neighbours_A": {"Cu": [2.51, 2.51, 2.51, 2.51, 2.56, 2.56, 2.6, 2.6, 2.6, 2.6, 2.61]}, "next_atom_beyond_those_A": 3.53, "Voronoi_volume_A3": 12.9, "from_the_nearest_Cu_site_A": 0.09, "Bader_charge_e": -0.37}, "emptiest_Cu_site_before_it_was_emptied": {"neighbours_A": {"Cu": [2.53, 2.53, 2.53, 2.53, 2.53, 2.53, 2.53, 2.53, 2.53, 2.53, 2.53, 2.53]}, "next_atom_beyond_those_A": 3.58, "Voronoi_volume_A3": 11.4}, "nearest_atom_to_that_site_now_A": 2.44, "As_to_that_A": 2.44, "over_the_lowest_form_eV": {"r²SCAN": 0.0}}], "lowest_form_over_the_lowest_state_of_As_here_eV": {"r²SCAN": 0.84, "PBEsol": 0.96, "RPBE": 0.75}, "main_hops": [{"hop": 1, "between_forms": ["A", "A"], "atoms_that_move_A": [["As", 2.36]], "As_at_the_top": {"neighbours_A": {"Cu": [2.33, 2.33, 2.34, 2.34, 2.77, 2.77, 2.77, 2.78]}, "next_atom_beyond_those_A": 3.34, "Voronoi_volume_A3": 14.7, "Bader_charge_e": -0.25}, "top_over_its_two_ends_eV": {"r²SCAN": [0.58, 0.58]}, "top_over_the_lowest_form_eV": {"r²SCAN": 0.58}}, {"hop": 2, "between_forms": ["A", "A"], "atoms_that_move_A": [["Cu", 2.52]], "Cu_at_the_top": {"neighbours_A": {"Cu": [2.32, 2.35, 2.36, 2.69, 2.7, 2.79, 2.79], "As": [2.33]}, "next_atom_beyond_those_A": 3.29, "Voronoi_volume_A3": 14.6, "Bader_charge_e": 0.12}, "top_over_its_two_ends_eV": {"r²SCAN": [0.8, 0.8]}, "top_over_the_lowest_form_eV": {"r²SCAN": 0.8}}], "lowest_route_in_any_direction": {"hops_in_a_repeat": 4, "repeat_A": 2.53, "highest_hop": 2, "migration_barrier_eV": {"r²SCAN": 0.8, "PBEsol": 0.82, "RPBE": 0.68}}}, {"defect": "As as an interstitial, or on a site beside an interstitial Cu atom", "not_calculated": "The learned potential put this defect's forms, and any routes that it found, over 1 eV above another's."}], "at_the_boundary": [{"defect": "As on a site", "searched": {"PET-MAD": {"starts": 25, "forms": 9}, "r²SCAN": {"forms": 2}}, "forms": [{"form": "A", "As": {"height_A": 1.15, "neighbours_A": {"Cu": [2.3, 2.45, 2.45, 2.45, 2.49, 2.56, 2.57, 2.58, 2.76, 2.76]}, "next_atom_beyond_those_A": 3.46, "Voronoi_volume_A3": 12.6, "from_the_nearest_Cu_site_A": 0.02, "Bader_charge_e": -0.4}, "over_the_lowest_form_eV": {"r²SCAN": 0.0}}, {"form": "B", "As": {"height_A": 0.0, "neighbours_A": {"Cu": [2.44, 2.44, 2.46, 2.46, 2.46, 2.46, 2.56, 2.56, 2.64, 2.64]}, "next_atom_beyond_those_A": 3.49, "Voronoi_volume_A3": 12.0, "from_the_nearest_Cu_site_A": 0.01, "Bader_charge_e": -0.45}, "over_the_lowest_form_eV": {"r²SCAN": 0.07}}], "lowest_form_over_the_lowest_state_of_As_here_eV": {"r²SCAN": 0.0, "PBEsol": 0.0, "RPBE": 0.0}}, {"defect": "As in place of Cu, with one Cu vacancy", "searched": {"PET-MAD": {"starts": 202, "forms": 168, "paths": 185}, "r²SCAN": {"forms": 19, "paths": 15, "further_tops_looked_at": 4}}, "forms": [{"form": "A", "As": {"height_A": 0.01, "neighbours_A": {"Cu": [2.42, 2.42, 2.42, 2.43, 2.44, 2.44, 2.49, 2.61, 2.61]}, "next_atom_beyond_those_A": 3.42, "Voronoi_volume_A3": 12.1, "from_the_nearest_Cu_site_A": 0.03, "Bader_charge_e": -0.48}, "emptiest_Cu_site_before_it_was_emptied": {"height_A": 1.15, "neighbours_A": {"Cu": [2.29, 2.42, 2.44, 2.44, 2.44, 2.51, 2.52, 2.52, 2.65, 2.65]}, "next_atom_beyond_those_A": 3.43, "Voronoi_volume_A3": 11.9}, "nearest_atom_to_that_site_now_A": 1.94, "As_to_that_A": 2.53, "over_the_lowest_form_eV": {"r²SCAN": 0.0}}, {"form": "B", "As": {"height_A": 0.81, "neighbours_A": {"Cu": [2.46, 2.53, 2.57, 2.58, 2.59, 2.6, 2.62, 2.64, 2.7]}, "next_atom_beyond_those_A": 3.47, "Voronoi_volume_A3": 15.1, "from_the_nearest_Cu_site_A": 0.34, "Bader_charge_e": -0.36}, "emptiest_Cu_site_before_it_was_emptied": {"height_A": 1.15, "neighbours_A": {"Cu": [2.29, 2.42, 2.44, 2.44, 2.44, 2.51, 2.52, 2.52, 2.65, 2.65]}, "next_atom_beyond_those_A": 3.43, "Voronoi_volume_A3": 11.9}, "nearest_atom_to_that_site_now_A": 1.96, "As_to_that_A": 1.96, "over_the_lowest_form_eV": {"r²SCAN": 0.06}}, {"form": "C", "As": {"height_A": 1.14, "neighbours_A": {"Cu": [2.27, 2.44, 2.45, 2.46, 2.46, 2.49, 2.49, 2.74, 2.74]}, "next_atom_beyond_those_A": 3.45, "Voronoi_volume_A3": 12.8, "from_the_nearest_Cu_site_A": 0.01, "Bader_charge_e": -0.42}, "emptiest_Cu_site_before_it_was_emptied": {"height_A": 0.0, "neighbours_A": {"Cu": [2.41, 2.41, 2.43, 2.43, 2.43, 2.43, 2.51, 2.51, 2.56, 2.56]}, "next_atom_beyond_those_A": 3.46, "Voronoi_volume_A3": 11.4}, "nearest_atom_to_that_site_now_A": 2.3, "As_to_that_A": 2.51, "over_the_lowest_form_eV": {"r²SCAN": 0.09}}, {"form": "D", "As": {"height_A": 1.15, "neighbours_A": {"Cu": [2.3, 2.42, 2.44, 2.46, 2.48, 2.55, 2.55, 2.59, 2.73, 2.75]}, "next_atom_beyond_those_A": 3.43, "Voronoi_volume_A3": 12.5, "from_the_nearest_Cu_site_A": 0.03, "Bader_charge_e": -0.41}, "emptiest_Cu_site_before_it_was_emptied": {"height_A": 1.15, "neighbours_A": {"Cu": [2.29, 2.42, 2.44, 2.44, 2.44, 2.51, 2.52, 2.52, 2.65, 2.65]}, "next_atom_beyond_those_A": 3.43, "Voronoi_volume_A3": 11.9}, "nearest_atom_to_that_site_now_A": 1.98, "As_to_that_A": 3.55, "over_the_lowest_form_eV": {"r²SCAN": 0.17}}, {"form": "E", "As": {"height_A": 0.3, "neighbours_A": {"Cu": [2.54, 2.55, 2.57, 2.59, 2.6, 2.62, 2.7, 2.72, 2.78]}, "next_atom_beyond_those_A": 3.13, "Voronoi_volume_A3": 14.7, "from_the_nearest_Cu_site_A": 0.31, "Bader_charge_e": -0.33}, "emptiest_Cu_site_before_it_was_emptied": {"height_A": 1.15, "neighbours_A": {"Cu": [2.29, 2.42, 2.44, 2.44, 2.44, 2.51, 2.52, 2.52, 2.65, 2.65]}, "next_atom_beyond_those_A": 3.43, "Voronoi_volume_A3": 11.9}, "nearest_atom_to_that_site_now_A": 2.01, "As_to_that_A": 2.47, "over_the_lowest_form_eV": {"r²SCAN": 0.37}}, {"form": "F", "As": {"height_A": 0.42, "neighbours_A": {"Cu": [2.3, 2.32, 2.38, 2.39, 2.39, 2.49, 2.57, 2.57]}, "next_atom_beyond_those_A": 3.22, "Voronoi_volume_A3": 13.1, "from_the_nearest_Cu_site_A": 1.84, "Bader_charge_e": -0.36}, "emptiest_Cu_site_before_it_was_emptied": {"height_A": 1.15, "neighbours_A": {"Cu": [2.29, 2.42, 2.44, 2.44, 2.44, 2.51, 2.52, 2.52, 2.65, 2.65]}, "next_atom_beyond_those_A": 3.43, "Voronoi_volume_A3": 11.9}, "nearest_atom_to_that_site_now_A": 1.95, "As_to_that_A": 1.95, "over_the_lowest_form_eV": {"r²SCAN": 0.44}}, {"form": "G", "As": {"height_A": 1.15, "neighbours_A": {"Cu": [2.31, 2.44, 2.45, 2.46, 2.49, 2.56, 2.58, 2.59, 2.74]}, "next_atom_beyond_those_A": 3.45, "Voronoi_volume_A3": 14.1, "from_the_nearest_Cu_site_A": 0.05, "Bader_charge_e": -0.37}, "emptiest_Cu_site_before_it_was_emptied": {"height_A": 0.0, "neighbours_A": {"Cu": [2.56, 2.56, 2.65, 2.65, 2.65, 2.65, 2.82, 2.82, 2.83, 2.83, 2.83, 2.83, 2.89, 2.89]}, "next_atom_beyond_those_A": 3.58, "Voronoi_volume_A3": 14.1}, "nearest_atom_to_that_site_now_A": 2.47, "As_to_that_A": 2.62, "over_the_lowest_form_eV": {"r²SCAN": 0.47}}, {"form": "H", "As": {"height_A": 0.01, "neighbours_A": {"Cu": [2.59, 2.63, 2.64, 2.71, 2.72, 2.72, 2.73, 2.73, 2.74, 2.95, 2.95, 2.96, 2.98]}, "next_atom_beyond_those_A": 3.53, "Voronoi_volume_A3": 15.1, "from_the_nearest_Cu_site_A": 0.12, "Bader_charge_e": -0.32}, "emptiest_Cu_site_before_it_was_emptied": {"height_A": 0.0, "neighbours_A": {"Cu": [2.41, 2.41, 2.43, 2.43, 2.43, 2.43, 2.51, 2.51, 2.56, 2.56]}, "next_atom_beyond_those_A": 3.46, "Voronoi_volume_A3": 11.4}, "nearest_atom_to_that_site_now_A": 2.3, "As_to_that_A": 2.45, "over_the_lowest_form_eV": {"r²SCAN": 0.53}}, {"form": "I", "As": {"height_A": 0.22, "neighbours_A": {"Cu": [2.51, 2.53, 2.54, 2.55, 2.58, 2.68, 2.72, 2.76, 2.8, 3.0, 3.03, 3.13]}, "next_atom_beyond_those_A": 3.19, "Voronoi_volume_A3": 14.4, "from_the_nearest_Cu_site_A": 0.27, "Bader_charge_e": -0.32}, "emptiest_Cu_site_before_it_was_emptied": {"height_A": 2.1, "neighbours_A": {"Cu": [2.41, 2.42, 2.51, 2.51, 2.53, 2.53, 2.55, 2.55, 2.55, 2.55, 2.83, 2.83]}, "next_atom_beyond_those_A": 3.56, "Voronoi_volume_A3": 11.8}, "nearest_atom_to_that_site_now_A": 2.18, "As_to_that_A": 2.78, "over_the_lowest_form_eV": {"r²SCAN": 0.7}}], "lowest_form_over_the_lowest_state_of_As_here_eV": {"r²SCAN": 0.49, "PBEsol": 0.56, "RPBE": 0.43}, "main_hops": [{"hop": 1, "between_forms": ["D", "F"], "atoms_that_move_A": [["As", 1.92]], "As_at_the_top": {"height_A": 0.75, "neighbours_A": {"Cu": [2.28, 2.3, 2.32, 2.34, 2.49, 2.65, 2.89, 2.93, 2.96]}, "next_atom_beyond_those_A": 3.37, "Voronoi_volume_A3": 13.6, "Bader_charge_e": -0.34}, "top_over_its_two_ends_eV": {"r²SCAN": [0.52, 0.25]}, "top_over_the_lowest_form_eV": {"r²SCAN": 0.68}}, {"hop": 2, "between_forms": ["E", "G"], "atoms_that_move_A": [["As", 2.44]], "As_at_the_top": {"height_A": 0.8, "neighbours_A": {"Cu": [2.26, 2.32, 2.44, 2.48, 2.67, 2.72]}, "next_atom_beyond_those_A": 2.94, "Voronoi_volume_A3": 16.1, "Bader_charge_e": -0.26}, "top_over_its_two_ends_eV": {"r²SCAN": [0.52, 0.41]}, "top_over_the_lowest_form_eV": {"r²SCAN": 0.88}}, {"hop": 3, "between_forms": ["one that isn't listed", "one that isn't listed"], "atoms_that_move_A": [["Cu", 2.51]], "Cu_at_the_top": {"height_A": 1.11, "neighbours_A": {"Cu": [2.33, 2.33, 2.46, 2.47, 2.53, 2.59, 2.84, 2.87], "As": [2.72]}, "next_atom_beyond_those_A": 3.27, "Voronoi_volume_A3": 14.3, "Bader_charge_e": 0.04}, "top_over_the_lowest_form_eV": {"r²SCAN": 0.92}}, {"hop": 4, "between_forms": ["one that isn't listed", "one that isn't listed"], "atoms_that_move_A": [["Cu", 2.18]], "Cu_at_the_top": {"height_A": 0.43, "neighbours_A": {"Cu": [2.38, 2.43, 2.45, 2.53, 2.56, 2.6], "As": [2.59]}, "next_atom_beyond_those_A": 2.9, "Voronoi_volume_A3": 14.7, "Bader_charge_e": 0.09}, "top_over_the_lowest_form_eV": {"r²SCAN": 0.96}}, {"hop": 5, "between_forms": ["H", "I"], "atoms_that_move_A": [["Cu", 2.14]], "Cu_at_the_top": {"height_A": 0.95, "neighbours_A": {"Cu": [2.36, 2.4, 2.47, 2.52], "As": [2.45]}, "next_atom_beyond_those_A": 2.9, "Voronoi_volume_A3": 14.8, "Bader_charge_e": 0.1}, "top_over_its_two_ends_eV": {"r²SCAN": [0.45, 0.28]}, "top_over_the_lowest_form_eV": {"r²SCAN": 0.98}}], "lowest_route_along_[001]": {"hops_in_a_repeat": 6, "repeat_A": {"[001]": 3.58, "[1-30]": 0.0}, "highest_hop": 1, "migration_barrier_eV": {"r²SCAN": 0.68, "PBEsol": 0.69, "RPBE": 0.56}}, "lowest_route_along_[1-30]": {"hops_in_a_repeat": 16, "repeat_A": {"[001]": 0.0, "[1-30]": 5.65}, "highest_hop": 5, "migration_barrier_eV": {"r²SCAN": 0.98, "PBEsol": 0.92, "RPBE": 0.82}}}, {"defect": "As as an interstitial, or on a site beside an interstitial Cu atom", "searched": {"PET-MAD": {"starts": 140, "forms": 49, "paths": 501}, "r²SCAN": {"forms": 10, "paths": 9, "further_tops_looked_at": 5}}, "forms": [{"form": "A", "As": {"height_A": 1.15, "neighbours_A": {"Cu": [2.32, 2.43, 2.46, 2.47, 2.51, 2.55, 2.56, 2.59, 2.73, 2.74]}, "next_atom_beyond_those_A": 3.41, "Voronoi_volume_A3": 12.6, "from_the_nearest_Cu_site_A": 0.08, "Bader_charge_e": -0.39}, "Cu_atom_farthest_off_a_site": {"height_A": 0.03, "neighbours_A": {"Cu": [2.3, 2.31, 2.31, 2.34, 2.34, 2.34, 2.35, 2.5, 2.52, 2.76, 2.82]}, "next_atom_beyond_those_A": 3.67, "Voronoi_volume_A3": 10.2, "from_the_nearest_Cu_site_A": 1.97}, "As_to_that_A": 5.51, "host_atoms_well_off_their_sites": 1, "over_the_lowest_form_eV": {"r²SCAN": 0.0}}, {"form": "B", "As": {"height_A": 0.0, "neighbours_A": {"Cu": [2.44, 2.44, 2.47, 2.48, 2.48, 2.49, 2.49, 2.51, 2.51, 2.62]}, "next_atom_beyond_those_A": 3.49, "Voronoi_volume_A3": 11.9, "from_the_nearest_Cu_site_A": 0.09, "Bader_charge_e": -0.45}, "Cu_atom_farthest_off_a_site": {"height_A": 0.01, "neighbours_A": {"Cu": [2.3, 2.3, 2.31, 2.34, 2.34, 2.34, 2.35, 2.5, 2.52, 2.77, 2.8]}, "next_atom_beyond_those_A": 3.72, "Voronoi_volume_A3": 10.2, "from_the_nearest_Cu_site_A": 1.97}, "As_to_that_A": 4.29, "host_atoms_well_off_their_sites": 1, "over_the_lowest_form_eV": {"r²SCAN": 0.05}}, {"form": "C", "As": {"height_A": 1.1, "neighbours_A": {"Cu": [2.35, 2.35, 2.36, 2.41, 2.45, 2.56, 2.61, 2.64, 2.66]}, "next_atom_beyond_those_A": 3.13, "Voronoi_volume_A3": 12.5, "from_the_nearest_Cu_site_A": 0.37, "Bader_charge_e": -0.35}, "Cu_atom_farthest_off_a_site": {"height_A": 0.16, "neighbours_A": {"Cu": [2.31, 2.34, 2.34, 2.36, 2.38, 2.39, 2.53, 2.55, 2.6, 3.01], "As": [2.36]}, "next_atom_beyond_those_A": 3.71, "Voronoi_volume_A3": 10.5, "from_the_nearest_Cu_site_A": 1.95}, "As_to_that_A": 2.36, "host_atoms_well_off_their_sites": 1, "over_the_lowest_form_eV": {"r²SCAN": 0.12}}, {"form": "D", "As": {"height_A": 0.1, "neighbours_A": {"Cu": [2.31, 2.34, 2.36, 2.37, 2.37, 2.37, 2.38, 2.58, 2.58, 2.72, 3.01]}, "next_atom_beyond_those_A": 3.75, "Voronoi_volume_A3": 10.7, "from_the_nearest_Cu_site_A": 1.96, "Bader_charge_e": -0.41}, "over_the_lowest_form_eV": {"r²SCAN": 0.29}}, {"form": "E", "As": {"height_A": 0.13, "neighbours_A": {"Cu": [2.52, 2.56, 2.57, 2.58, 2.61, 2.62, 2.74, 2.78, 2.87, 2.92, 2.95, 2.95, 3.08, 3.18]}, "next_atom_beyond_those_A": 3.57, "Voronoi_volume_A3": 14.2, "from_the_nearest_Cu_site_A": 0.17, "Bader_charge_e": -0.3}, "Cu_atom_farthest_off_a_site": {"height_A": 0.03, "neighbours_A": {"Cu": [2.29, 2.3, 2.31, 2.34, 2.35, 2.35, 2.36, 2.51, 2.53, 2.75, 2.83]}, "next_atom_beyond_those_A": 3.72, "Voronoi_volume_A3": 10.3, "from_the_nearest_Cu_site_A": 1.96}, "As_to_that_A": 4.18, "host_atoms_well_off_their_sites": 1, "over_the_lowest_form_eV": {"r²SCAN": 0.3}}, {"form": "F", "As": {"height_A": 1.62, "neighbours_A": {"Cu": [2.39, 2.46, 2.5, 2.5, 2.52, 2.52, 2.56, 2.58, 2.59, 2.68, 2.96]}, "next_atom_beyond_those_A": 3.29, "Voronoi_volume_A3": 12.5, "from_the_nearest_Cu_site_A": 0.07, "Bader_charge_e": -0.35}, "Cu_atom_farthest_off_a_site": {"height_A": 0.07, "neighbours_A": {"Cu": [2.29, 2.31, 2.32, 2.35, 2.35, 2.35, 2.36, 2.52, 2.54, 2.68, 2.91]}, "next_atom_beyond_those_A": 3.75, "Voronoi_volume_A3": 10.3, "from_the_nearest_Cu_site_A": 1.96}, "As_to_that_A": 4.13, "host_atoms_well_off_their_sites": 1, "over_the_lowest_form_eV": {"r²SCAN": 0.35}}, {"form": "G", "As": {"height_A": 0.7, "neighbours_A": {"Cu": [2.38, 2.43, 2.45, 2.46, 2.57, 2.57, 2.59, 2.62, 2.63, 2.73]}, "next_atom_beyond_those_A": 3.05, "Voronoi_volume_A3": 12.6, "from_the_nearest_Cu_site_A": 1.25, "Bader_charge_e": -0.34}, "Cu_atom_farthest_off_a_site": {"height_A": 1.66, "neighbours_A": {"Cu": [2.34, 2.39, 2.39, 2.43, 2.45, 2.48, 2.54, 2.59, 2.69, 2.76, 2.99]}, "next_atom_beyond_those_A": 3.39, "Voronoi_volume_A3": 12.0, "from_the_nearest_Cu_site_A": 1.4}, "As_to_that_A": 3.95, "host_atoms_well_off_their_sites": 3, "over_the_lowest_form_eV": {"r²SCAN": 0.73}}], "lowest_form_over_the_lowest_state_of_As_here_eV": {"r²SCAN": 0.35, "PBEsol": 0.34, "RPBE": 0.31}, "main_hops": [{"hop": 1, "between_forms": ["C", "D"], "atoms_that_move_A": [["Cu", 1.84], ["As", 1.81]], "As_at_the_top": {"height_A": 0.43, "neighbours_A": {"Cu": [2.31, 2.33, 2.35, 2.43, 2.44, 2.49, 2.56, 2.57, 2.67]}, "next_atom_beyond_those_A": 2.92, "Voronoi_volume_A3": 11.8, "Bader_charge_e": -0.37}, "top_over_its_two_ends_eV": {"r²SCAN": [0.33, 0.16]}, "top_over_the_lowest_form_eV": {"r²SCAN": 0.45}}, {"hop": 2, "between_forms": ["C", "C"], "atoms_that_move_A": [["Cu", 2.2], ["Cu", 2.2]], "Cu_at_the_top": {"height_A": 0.46, "neighbours_A": {"Cu": [2.3, 2.38, 2.44, 2.44, 2.51, 2.56, 2.58, 2.76, 2.87], "As": [2.31]}, "next_atom_beyond_those_A": 3.01, "Voronoi_volume_A3": 11.9, "Bader_charge_e": 0.01}, "top_over_its_two_ends_eV": {"r²SCAN": [0.44, 0.44]}, "top_over_the_lowest_form_eV": {"r²SCAN": 0.56}}, {"hop": 3, "between_forms": ["one that isn't listed", "D"], "atoms_that_move_A": [["Cu", 2.49], ["Cu", 1.95], ["As", 1.8]], "As_at_the_top": {"height_A": 0.05, "neighbours_A": {"Cu": [2.35, 2.35, 2.36, 2.41, 2.41, 2.63, 2.67, 2.69, 2.76]}, "next_atom_beyond_those_A": 3.25, "Voronoi_volume_A3": 13.1, "Bader_charge_e": -0.29}, "top_over_the_lowest_form_eV": {"r²SCAN": 0.78}}, {"hop": 4, "between_forms": ["F", "G"], "atoms_that_move_A": [["Cu", 1.41], ["As", 1.32], ["Cu", 1.23], ["Cu", 0.83]], "As_at_the_top": {"height_A": 1.17, "neighbours_A": {"Cu": [2.39, 2.4, 2.41, 2.44, 2.46, 2.55, 2.72, 2.72, 2.96, 2.98]}, "next_atom_beyond_those_A": 3.06, "Voronoi_volume_A3": 12.9, "Bader_charge_e": -0.31}, "top_over_its_two_ends_eV": {"r²SCAN": [0.46, 0.08]}, "top_over_the_lowest_form_eV": {"r²SCAN": 0.81}}, {"hop": 5, "between_forms": ["G", "D"], "atoms_that_move_A": [["Cu", 1.4], ["Cu", 1.28], ["Cu", 1.17]], "Cu_at_the_top": {"height_A": 1.84, "neighbours_A": {"Cu": [2.33, 2.36, 2.38, 2.41, 2.42, 2.45, 2.53, 2.58, 2.62]}, "next_atom_beyond_those_A": 3.03, "Voronoi_volume_A3": 11.8, "Bader_charge_e": -0.04}, "top_over_its_two_ends_eV": {"r²SCAN": [0.08, 0.52]}, "top_over_the_lowest_form_eV": {"r²SCAN": 0.82}}, {"hop": 6, "between_forms": ["E", "E"], "atoms_that_move_A": [["Cu", 2.57], ["Cu", 1.98], ["Cu", 1.93]], "Cu_at_the_top": {"height_A": 1.05, "neighbours_A": {"Cu": [2.33, 2.33, 2.34, 2.38, 2.38, 2.38, 2.48]}, "next_atom_beyond_those_A": 2.77, "Voronoi_volume_A3": 12.1, "Bader_charge_e": -0.03}, "top_over_its_two_ends_eV": {"r²SCAN": [0.54, 0.54]}, "top_over_the_lowest_form_eV": {"r²SCAN": 0.85}}], "lowest_route_along_[001]": {"hops_in_a_repeat": 3, "repeat_A": {"[001]": 3.58, "[1-30]": 0.0}, "highest_hop": 2, "migration_barrier_eV": {"r²SCAN": 0.56, "PBEsol": 0.52, "RPBE": 0.44}}, "lowest_route_along_[1-30]": {"hops_in_a_repeat": 8, "repeat_A": {"[001]": 0.0, "[1-30]": 5.65}, "highest_hop": 6, "migration_barrier_eV": {"r²SCAN": 0.85, "PBEsol": 0.87, "RPBE": 0.74}}}], "result": {"in the perfect crystal": {"carried_in_r²SCAN_by": "As in place of Cu, with one Cu vacancy", "activation_energy_eV": {"r²SCAN": 1.64, "PBEsol": 1.78, "RPBE": 1.43}}, "along [001]": {"carried_in_r²SCAN_by": "As as an interstitial, or on a site beside an interstitial Cu atom", "activation_energy_eV": {"r²SCAN": 0.91, "PBEsol": 0.86, "RPBE": 0.75}}, "along [1-30]": {"carried_in_r²SCAN_by": "As as an interstitial, or on a site beside an interstitial Cu atom", "activation_energy_eV": {"r²SCAN": 1.19, "PBEsol": 1.21, "RPBE": 1.04}}, "segregation_energy_eV_negative_if_bound": {"r²SCAN": -0.65, "PBEsol": -0.6, "RPBE": -0.52}, "easiest_top_over_the_lowest_state_in_the_perfect_crystal_eV": {"r²SCAN": 0.25, "PBEsol": 0.27, "RPBE": 0.23}, "easiest_direction_less_the_perfect_crystal_eV": {"r²SCAN": -0.73, "PBEsol": -0.91, "RPBE": -0.68}, "agreement": "The methods agree on the sign. In r²SCAN, PBEsol and RPBE the activation energy is lower along the boundary. They span 0.23 eV, or 25% of the largest.", "with_the_segregation_energy_counted": {"about": "That difference plus the segregation energy is the change in the activation energy of the flux of As, while it's dilute and in equilibrium with the perfect crystal. A strongly bound one soon fills its sites, and then gains less.", "easiest_direction_less_the_perfect_crystal_eV": {"r²SCAN": -1.39, "PBEsol": -1.51, "RPBE": -1.2}, "agreement": "The methods agree on the sign. In r²SCAN, PBEsol and RPBE that flux has a lower activation energy along the boundary. They span 0.31 eV, or 21% of the largest."}, "log10_rates": {"about": "The common logarithm of (kT/h) exp(−E/kT), per second, with that activation energy as E. The prefactor is assumed, and entropies and correlation are left out, so it may be off by a few powers of ten.", "at_100_C": {"easiest direction": {"r²SCAN": 0.6, "PBEsol": 1.3, "RPBE": 2.8, "spread": 2.2}, "perfect crystal": {"r²SCAN": -9.3, "PBEsol": -11.2, "RPBE": -6.4, "spread": 4.8}}, "at_400_C": {"easiest direction": {"r²SCAN": 6.3, "PBEsol": 6.7, "RPBE": 7.5, "spread": 1.2}, "perfect crystal": {"r²SCAN": 0.9, "PBEsol": -0.2, "RPBE": 2.4, "spread": 2.6}}}}, "structures": {"of": "As as an interstitial, or on a site beside an interstitial Cu atom, at the boundary, relaxed in r²SCAN", "cell_A": [[7.1513, 5.6536, 0.0], [-7.1513, 5.6536, 0.0], [0.0, 0.0, 23.2678]], "boundary_at_z_A": 11.63, "symbols": "Cu Cu Cu Cu Cu Cu Cu Cu Cu Cu Cu Cu Cu Cu Cu Cu Cu Cu Cu Cu Cu Cu Cu Cu Cu Cu Cu Cu Cu Cu Cu Cu Cu Cu Cu Cu Cu Cu Cu Cu Cu Cu Cu Cu Cu Cu Cu Cu Cu Cu Cu Cu Cu Cu Cu Cu Cu Cu Cu Cu Cu Cu Cu Cu Cu Cu Cu Cu Cu Cu Cu Cu Cu Cu Cu Cu Cu Cu Cu Cu Cu Cu Cu Cu Cu Cu Cu Cu Cu Cu Cu Cu Cu Cu Cu Cu Cu Cu Cu Cu Cu Cu Cu Cu Cu Cu Cu Cu Cu Cu Cu Cu Cu Cu Cu Cu Cu Cu Cu Cu Cu Cu Cu Cu Cu Cu Cu Cu Cu Cu Cu Cu Cu Cu Cu Cu Cu Cu Cu Cu Cu Cu Cu Cu Cu Cu Cu Cu Cu Cu Cu Cu Cu Cu Cu Cu Cu Cu Cu Cu As", "lowest_form_A": [[-0.89, 10.37, 0.0], [-2.68, 6.55, 0.0], [-2.68, 8.78, 1.15], [-0.89, 7.06, 1.56], [-0.89, 7.06, 21.7], [-2.68, 8.78, 22.12], [2.68, 4.71, 0.0], [0.89, 0.9, 0.0], [0.89, 3.13, 1.15], [2.68, 1.4, 1.56], [2.68, 1.4, 21.7], [0.89, 3.13, 22.12], [2.68, 10.37, 0.0], [0.89, 6.55, 0.0], [0.89, 8.78, 1.15], [2.68, 7.06, 1.56], [2.68, 7.06, 21.7], [0.89, 8.78, 22.12], [6.26, 10.37, 0.0], [4.47, 6.55, 0.0], [4.47, 8.78, 1.15], [6.26, 7.06, 1.56], [6.26, 7.06, 21.7], [4.47, 8.78, 22.12], [-2.68, 11.01, 2.09], [-0.89, 9.35, 2.69], [-2.68, 7.61, 3.27], [-0.89, 5.93, 3.81], [-2.68, 9.89, 4.36], [-0.89, 8.19, 4.94], [-2.68, 6.49, 5.48], [-0.9, 10.45, 6.07], [-2.68, 8.75, 6.63], [-0.9, 7.04, 7.16], [-2.68, 11.02, 7.8], [-0.91, 9.34, 8.3], [-2.7, 7.55, 8.92], [-0.84, 5.9, 9.46], [-2.7, 9.85, 10.06], [-2.75, 6.57, 11.77], [-0.84, 10.37, 11.64], [-0.84, 8.16, 12.8], [-2.68, 9.86, 13.2], [-0.85, 5.95, 13.79], [-2.68, 7.58, 14.35], [-0.91, 9.33, 14.95], [-2.68, 11.04, 15.46], [-0.9, 7.06, 16.08], [-2.68, 8.76, 16.63], [-0.9, 10.46, 17.19], [-2.68, 6.5, 17.78], [-0.89, 8.2, 18.33], [-2.68, 9.89, 18.9], [-0.89, 5.93, 19.46], [-2.68, 7.61, 20.0], [-0.89, 9.35, 20.58], [-2.68, 11.01, 21.18], [0.9, 5.36, 2.09], [2.68, 3.7, 2.69], [0.89, 1.95, 3.28], [2.68, 0.27, 3.81], [0.9, 4.23, 4.37], [2.69, 2.53, 4.94], [0.89, 0.83, 5.52], [2.7, 4.8, 6.06], [0.91, 3.09, 6.61], [2.7, 1.38, 7.19], [0.92, 5.34, 7.75], [2.7, 3.66, 8.32], [0.93, 1.93, 8.82], [2.64, 0.27, 9.5], [0.9, 4.24, 10.01], [2.62, 2.47, 10.48], [0.97, 0.84, 11.65], [2.63, 4.65, 11.64], [2.64, 2.5, 12.81], [0.9, 4.26, 13.26], [2.65, 0.3, 13.78], [0.93, 1.94, 14.45], [2.7, 3.68, 14.96], [0.91, 5.36, 15.52], [2.7, 1.4, 16.08], [0.9, 3.11, 16.65], [2.7, 4.81, 17.2], [0.89, 0.84, 17.75], [2.68, 2.54, 18.33], [0.9, 4.24, 18.9], [2.68, 0.28, 19.46], [0.89, 1.96, 19.99], [2.68, 3.7, 20.58], [0.9, 5.36, 21.18], [0.89, 11.01, 2.09], [2.68, 9.35, 2.7], [0.9, 7.6, 3.28], [2.69, 5.92, 3.81], [0.9, 9.89, 4.36], [2.69, 8.18, 4.96], [0.91, 6.48, 5.51], [2.68, 10.44, 6.05], [0.89, 8.75, 6.61], [2.7, 7.05, 7.24], [0.89, 11.0, 7.75], [2.67, 9.33, 8.3], [0.88, 7.58, 8.83], [2.69, 5.9, 9.52], [0.91, 9.92, 10.02], [4.49, 8.56, 11.66], [0.9, 6.45, 11.72], [2.72, 10.36, 11.64], [2.5, 8.14, 12.83], [0.9, 9.93, 13.26], [2.68, 5.92, 13.74], [0.87, 7.6, 14.44], [2.67, 9.35, 14.97], [0.89, 11.02, 15.52], [2.71, 7.06, 16.03], [0.89, 8.76, 16.65], [2.68, 10.46, 17.22], [0.91, 6.5, 17.75], [2.69, 8.19, 18.31], [0.89, 9.89, 18.9], [2.68, 5.93, 19.45], [0.9, 7.61, 19.99], [2.68, 9.35, 20.57], [0.9, 11.01, 21.18], [4.47, 11.01, 2.09], [6.26, 9.35, 2.7], [4.47, 7.6, 3.28], [6.26, 5.92, 3.82], [4.47, 9.88, 4.38], [6.25, 8.18, 4.96], [4.47, 6.48, 5.52], [6.27, 10.44, 6.05], [4.47, 8.74, 6.66], [6.24, 7.05, 7.23], [4.47, 11.02, 7.7], [6.28, 9.32, 8.3], [4.48, 7.62, 9.01], [6.26, 5.93, 9.51], [4.47, 10.03, 9.88], [6.46, 8.12, 10.46], [4.44, 6.26, 11.59], [6.23, 10.35, 11.64], [6.47, 8.12, 12.82], [4.48, 10.06, 13.4], [6.26, 5.92, 13.76], [4.48, 7.63, 14.26], [6.28, 9.34, 14.97], [4.47, 11.05, 15.57], [6.24, 7.06, 16.04], [4.47, 8.75, 16.61], [6.27, 10.46, 17.21], [4.47, 6.49, 17.74], [6.25, 8.19, 18.3], [4.47, 9.89, 18.89], [6.26, 5.93, 19.45], [4.47, 7.61, 19.98], [6.26, 9.35, 20.57], [4.47, 11.01, 21.17], [2.54, 8.12, 10.45], [-0.88, 8.1, 10.48]], "top_of_the_easiest_route_A": [[-0.89, 10.37, 0.0], [-2.68, 6.55, 0.0], [-2.68, 8.78, 1.15], [-0.89, 7.06, 1.56], [-0.89, 7.06, 21.7], [-2.68, 8.78, 22.12], [2.68, 4.71, 0.0], [0.89, 0.9, 0.0], [0.89, 3.13, 1.15], [2.68, 1.4, 1.56], [2.68, 1.4, 21.7], [0.89, 3.13, 22.12], [2.68, 10.37, 0.0], [0.89, 6.55, 0.0], [0.89, 8.78, 1.15], [2.68, 7.06, 1.56], [2.68, 7.06, 21.7], [0.89, 8.78, 22.12], [6.26, 10.37, 0.0], [4.47, 6.55, 0.0], [4.47, 8.78, 1.15], [6.26, 7.06, 1.56], [6.26, 7.06, 21.7], [4.47, 8.78, 22.12], [-2.69, 11.0, 2.08], [-0.89, 9.33, 2.69], [-2.68, 7.58, 3.28], [-0.89, 5.89, 3.82], [-2.68, 9.85, 4.35], [-0.89, 8.14, 4.93], [-2.68, 6.42, 5.51], [-0.89, 10.4, 6.03], [-2.69, 8.69, 6.59], [-0.89, 6.95, 7.15], [-2.68, 10.95, 7.74], [-0.89, 9.28, 8.22], [-2.73, 7.47, 8.8], [-0.89, 5.7, 9.41], [-2.59, 9.84, 9.98], [-2.85, 6.23, 11.5], [-0.9, 10.63, 11.73], [-2.16, 8.43, 12.1], [-2.72, 10.23, 13.41], [-0.89, 6.14, 13.57], [-2.63, 7.75, 14.38], [-0.89, 9.43, 14.9], [-2.71, 11.13, 15.59], [-0.89, 7.14, 16.03], [-2.67, 8.84, 16.63], [-0.89, 10.52, 17.2], [-2.66, 6.54, 17.74], [-0.89, 8.24, 18.31], [-2.69, 9.94, 18.89], [-0.89, 5.96, 19.45], [-2.68, 7.64, 19.98], [-0.89, 9.37, 20.58], [-2.68, 11.02, 21.17], [0.89, 5.34, 2.09], [2.68, 3.68, 2.69], [0.89, 1.92, 3.27], [2.69, 0.24, 3.8], [0.89, 4.19, 4.37], [2.68, 2.48, 4.93], [0.89, 0.78, 5.49], [2.69, 4.73, 6.04], [0.9, 3.01, 6.63], [2.67, 1.31, 7.18], [0.92, 5.23, 7.75], [2.71, 3.59, 8.31], [0.94, 1.86, 8.92], [2.65, 0.16, 9.5], [0.96, 4.1, 10.08], [2.77, 2.41, 10.5], [0.96, 1.0, 11.62], [2.86, 4.63, 11.63], [2.68, 2.56, 12.84], [0.89, 4.26, 13.17], [2.82, 0.37, 13.74], [0.92, 2.0, 14.37], [2.65, 3.78, 14.96], [0.84, 5.45, 15.44], [2.72, 1.48, 16.04], [0.89, 3.17, 16.62], [2.65, 4.87, 17.2], [0.91, 0.91, 17.78], [2.69, 2.59, 18.31], [0.89, 4.27, 18.89], [2.7, 0.31, 19.45], [0.9, 1.98, 20.0], [2.68, 3.72, 20.58], [0.89, 5.37, 21.18], [0.9, 11.0, 2.08], [2.69, 9.33, 2.69], [0.89, 7.58, 3.27], [2.68, 5.89, 3.8], [0.9, 9.85, 4.35], [2.69, 8.14, 4.93], [0.9, 6.42, 5.51], [2.68, 10.38, 6.05], [0.9, 8.69, 6.59], [2.7, 6.97, 7.18], [0.89, 10.94, 7.74], [2.66, 9.24, 8.31], [0.95, 7.47, 8.79], [2.72, 5.82, 9.5], [0.8, 9.84, 10.0], [2.6, 8.07, 10.5], [1.07, 6.23, 11.5], [2.52, 10.29, 11.63], [2.68, 8.22, 12.84], [0.94, 10.23, 13.4], [2.55, 6.02, 13.73], [0.86, 7.75, 14.4], [2.72, 9.44, 14.97], [0.92, 11.13, 15.59], [2.65, 7.13, 16.04], [0.89, 8.84, 16.63], [2.71, 10.52, 17.2], [0.88, 6.54, 17.74], [2.68, 8.24, 18.31], [0.9, 9.94, 18.89], [2.67, 5.96, 19.45], [0.89, 7.64, 19.98], [2.68, 9.37, 20.58], [0.9, 11.02, 21.17], [4.47, 11.0, 2.09], [6.26, 9.33, 2.7], [4.47, 7.58, 3.27], [6.26, 5.9, 3.8], [4.47, 9.84, 4.37], [6.26, 8.13, 4.94], [4.47, 6.43, 5.49], [6.26, 10.37, 6.07], [4.46, 8.66, 6.63], [6.26, 6.98, 7.2], [4.45, 10.89, 7.76], [6.26, 9.2, 8.31], [4.43, 7.52, 8.92], [6.26, 5.91, 9.46], [4.41, 9.75, 10.08], [6.26, 8.08, 10.48], [4.4, 6.66, 11.63], [6.26, 10.3, 11.59], [6.26, 8.16, 12.78], [4.48, 9.92, 13.17], [6.26, 6.06, 13.9], [4.45, 7.65, 14.37], [6.26, 9.41, 14.89], [4.53, 11.1, 15.44], [6.26, 7.16, 16.1], [4.48, 8.82, 16.62], [6.26, 10.5, 17.18], [4.46, 6.56, 17.78], [6.26, 8.24, 18.33], [4.47, 9.93, 18.89], [6.26, 5.96, 19.45], [4.46, 7.64, 20.0], [6.26, 9.37, 20.59], [4.47, 11.02, 21.18], [0.35, 8.42, 12.12], [-0.89, 7.9, 10.24]]}, "run_times": ["search for forms and paths on the learned potential PET-MAD, 16 runs (107 to 161 atoms): 1 to 4,017 s each on 8 vCPUs (AMD EPYC, Intel Xeon).", "search for forms and paths on the learned potential PET-MAD, 2 runs (159 to 161 atoms): 1,912 to 5,794 s each on 16 vCPUs (AMD EPYC).", "r²SCAN relaxations of forms, paths and saddles in the DFT code, 39 runs (107 to 160 atoms): 166 to 747 s each on 8 vCPUs (AMD EPYC, Intel Xeon).", "r²SCAN single point, with a search for lower electronic states, in the DFT code, 17 runs (108 to 161 atoms): 371 to 2,301 s each on 16 vCPUs (AMD EPYC, Intel Xeon, Intel Xeon 6975P-C, Intel Xeon Platinum 8488C).", "PBEsol stresses of the perfect crystal, for its lattice, in the DFT code (1 atoms): 4 s on 16 vCPUs (AMD EPYC).", "PBEsol single point, with a search for lower electronic states, in the DFT code, 5 runs (159 to 160 atoms): 24 to 27 s each on one H200.", "RPBE stresses of the perfect crystal, for its lattice, in the DFT code (1 atoms): 5 s on 16 vCPUs (AMD EPYC).", "RPBE single point, with a search for lower electronic states, in the DFT code, 5 runs (159 to 160 atoms): 26 to 28 s each on one H200.", "r²SCAN single point, with a search for lower electronic states, in the DFT code, 18 runs (107 to 159 atoms): 34 to 65 s each on one H200.", "r²SCAN relaxations of forms, paths and saddles in the DFT code, 20 runs (161 atoms): 107 to 647 s each on 16 vCPUs (AMD EPYC, Intel Xeon).", "PBEsol single point, with a search for lower electronic states, in the DFT code, 4 runs (161 atoms): 27 to 30 s each on one H100.", "PBEsol single point, with a search for lower electronic states, in the DFT code, 2 runs (160 to 161 atoms): 453 to 942 s each on 16 vCPUs (AMD EPYC, Intel Xeon 6975P-C).", "RPBE single point, with a search for lower electronic states, in the DFT code, 3 runs (161 atoms): 29 to 33 s each on one H100.", "RPBE single point, with a search for lower electronic states, in the DFT code, 3 runs (160 to 161 atoms): 482 to 1,594 s each on 16 vCPUs (AMD EPYC, Intel Xeon, Intel Xeon 6975P-C).", "PBEsol single point, with a search for lower electronic states, in the DFT code, 4 runs (107 to 108 atoms): 311 to 528 s each on 8 vCPUs (AMD EPYC).", "RPBE single point, with a search for lower electronic states, in the DFT code, 4 runs (107 to 108 atoms): 339 to 693 s each on 8 vCPUs (AMD EPYC)."]}